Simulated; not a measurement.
{"material": "P-62m TaN(10-11) on Ia-3 Dy₂O₃(110)", "family": "metals on semiconductors and insulators", "design": {"substrate": "Dy2O3", "film": "TaN", "fit": 1}, "method": "One abrupt interface between two stoichiometric slabs in vacuum, at 0 K, with the film strained to the substrate. Indices are on the axes of each space group's standard setting. Each crystal was relaxed beforehand in r²SCAN+rVV10 in VASP. The learned potential PET-MAD ranked its faces and endings, and with D3 chose the arrangement, and but for magnetic metals and some other magnets set the film's thinning and inner displacements and each slab's far face, which DFT holds as they are. r²SCAN+rVV10 in our DFT code (PAW, 480 eV, dipole correction) relaxed up to 6 Å on each side of the interface, and the same atoms of each slab alone, for up to three pairs of endings. The values are those of the pair with the highest work of separation less the cost of its two cuts, which is the potential's less what the bare slabs gain in DFT. Band edges are those of the unstrained bulk crystals in HSE06, plus any spin–orbit shift from r²SCAN in VASP, lined up by the atoms' potentials in each slab's middle, and followed to the interface along any field there.", "check_against_measurements": {"summary": "The barriers were compared with published measurements on 249 pairs, whatever face was measured and with a pair's two barriers related by its measured gap, and were 0.45 eV off for electrons and 0.53 for holes (root mean square), with the largest misses on wide gaps. Their differences between two substrates under one metal beat predicting none, though for electrons only narrowly without the gaps of over 5 eV, but those between two metals on one substrate didn't: they were 0.44 eV off against 0.38, though 70% of those measured at 0.2 eV or more had the right sign. The works were compared with those of 62 pairs, mostly from liquid drops on ceramics or glass and then raised by 28% (the median by which the solid metals' calculated surface energies exceed their liquids' measured surface tensions), and were 0.76 J/m² too high on average, most of all on nitrides, SiC and diamond, and their differences were worse than predicting none (1.04 against 0.54 J/m²). The dipole is unchecked. Where two metals' barriers were calculated to differ by 0.65 eV or more, the measured difference was typically a third of that, so a ranking of metals is the calculation's, and may not hold in real contacts. The 25 electron barriers that were calculated at 0.6 eV or less, with 1.5 eV or more for holes, were 0.5 eV too low on average. About a fifth of the library was added after this comparison: most of its magnets, ordered alloys and semimetals, every crystal of over 24 atoms, and those with Pr, Nd or a noble gas. Eleven electron barriers with those metals, seven of them Cr's, were then 0.77 eV off, or 0.43 without Cr on BN, which was 2.2 eV too low. Three more were stopped unfinished.", "properties": {"electron barrier": {"bar": "missed, with an error in a change of substrate of 0.63 eV, against a bar of 0.40 and 1.31 for predicting no change", "least_change_taken_as_resolved": "0.65 eV"}, "hole barrier": {"bar": "missed, with an error in a change of substrate of 0.80 eV, against a bar of 0.40 and 1.71 for predicting no change", "least_change_taken_as_resolved": "0.8 eV"}}, "failed": {"a barrier's change between two metals on one substrate": "an error of 0.44 eV, against a bar of 0.40 and 0.38 for predicting no change", "work of separation": "an error in a change of 1.04 J/m², against a bar of 0.45 and 0.54 for predicting no change"}}, "known_limit": "Against measurements of liquid metals on crystals with a gap, this method's works of separation did worse than predicting no change. They are those of ideal, clean faces, and can be many times the measured ones, above all on diamond, SiC and nitrides. Where our DFT code holds a lanthanide's 4f shell in the core, it uses pslibrary's PAW files with an added f projector. That projector was set by agreement with VASP, so a repeat in VASP isn't wholly independent.", "warnings": ["The 4f electrons of Dy are held in the core, as for a trivalent atom, by pslibrary's PAW files with an added f projector that was set by agreement with VASP.", "Only those faces of Dy₂O₃ that have small cells were tried, so it may have one of lower energy.", "Nothing tests how far the two crystals would react in time, or whether this interface could be grown. Other faces, endings or oxygen contents can give very different values."], "caution": "Some of these results are doubtful; see the notes after them.", "substrate": {"formula": "Dy2O3", "space_group": "Ia-3", "lattice_lengths_A": [10.57, 10.57, 10.57], "face": "(110)", "cells_in_the_ending": 1, "outer_planes_before_relaxing": "Dy₃O₃, DyO₃ at 0.4 Å, DyO₃ at 1.9 Å, Dy₃O₂ at 2.2 Å", "on_the_relaxed_bare_face": "each element's outermost atom lies at a depth of 0.0 Å for O and 0.0 Å for Dy", "hse06_gap_eV": 5.49, "r2scan_rvv10_gap_without_spin_orbit_coupling_eV": 4.43, "spin_orbit_coupling_included": true, "bare_ionisation_energy_eV": 5.86, "bare_electron_affinity_eV": 0.37}, "film": {"formula": "TaN", "space_group": "P-62m", "lattice_lengths_A": [5.193, 5.193, 2.905], "face": "(10-11)", "cells_in_the_ending": 1, "outer_planes_before_relaxing": "N, Ta at 0.6 Å, TaN at 1.0 Å, Ta at 1.4 Å", "on_the_relaxed_bare_face": "each element's outermost atom lies at a depth of 0.0 Å for N and 0.6 Å for Ta", "note": "The lattice lengths are the unstrained crystal's, and the bare levels the strained film's.", "bare_work_function_eV": 4.14}, "fit": "3 cells of TaN(10-11) on 1 of Dy₂O₃(110), with [01-1-1] along [1-1-1], in 79.0 Å² and 190 atoms; the film is strained by −1.3% and −4.0% in the plane and +1.9% along its normal", "values": {"electron_barrier_eV": 1.62, "hole_barrier_eV": 3.87, "work_of_separation_J_per_m2": 1.94, "shortest_distance_across_A": 1.94, "interface_dipole_eV": 2.15}, "standard_errors": {"work_of_separation_J_per_m2": 0.01, "electron_barrier_eV": 0.11, "hole_barrier_eV": 0.11, "interface_dipole_eV": 0.21}, "definitions": {"electron_barrier_eV": "The substrate's conduction edge less the Fermi level.", "hole_barrier_eV": "The Fermi level less the substrate's valence edge.", "work_of_separation_J_per_m2": "The energy to part the interface into two relaxed slabs, with the film still strained.", "shortest_distance_across_A": "The shortest distance between an atom of the substrate and one of the film.", "interface_dipole_eV": "How far joining raises the film's levels against the substrate's, from where a common vacuum level puts them.", "standard_errors": "Rough allowances for tied endings, a field in a slab, charge in r²SCAN's bands or a semimetal's gap on the k-mesh. They aren't statistical, and leave out the method's own error."}, "search": ["the learned potential PET-MAD, with D3's dispersion, relaxed 64 placings of 2 pairs of endings, and has a work of separation of 2.06 J/m² for this one", "Dy₂O₃ ends, before relaxing and in one cell of its face, in Dy₃O₃, DyO₃ at 0.4 Å, DyO₃ at 1.9 Å, Dy₃O₂ at 2.2 Å", "TaN ends, before relaxing and in one cell of its face, in N, Ta at 0.6 Å, TaN at 1.0 Å, Ta at 1.4 Å", "the potential has no spin, and was given Y in place of Dy"], "other_endings": ["in the same DFT with Dy₂O₃ ending in DyO₃, Dy₃O₂ at 0.4 Å, O at 0.6 Å, Dy₃O₃ at 2.1 Å, which ranks 0.02 J/m² behind: electron barrier 1.84 eV, hole barrier 3.66 eV, dipole +1.73 eV and work of separation 1.91 J/m², with a bare ionisation energy of 6.06 eV for Dy₂O₃ and Ta–O nearest across (its joined cell's furthest atom, of O, moved 1.20 Å)", "another pair of endings ties with the first, in this ranking or in the potential's alone, so its values could have come first"], "bonding": "shortest distance across 1.94 Å (Ta–O, the film's atom first); contacts within 1.17 times their covalent radii and 0.7 Å of both atoms' shortest: Ta–O 5.1 per nm² at 1.94–2.42 Å, N–Dy 8.9 per nm² at 2.23–3.03 Å, Ta–Dy 3.8 per nm² at 2.99–3.57 Å", "structure": {"cell_A": [[9.154, 0.0, 0.0], [-3.051, 8.63, 0.0], [0.0, 0.0, 44.8]], "symbols": "O Dy O O Dy Dy O O Dy O Dy O O O Dy Dy O O O Dy O Dy O O Dy Dy O O Dy O Dy O O O Dy Dy O O O Dy O Dy O O Dy Dy O O Dy O Dy O O O Dy Dy O O O Dy O Dy O O Dy Dy O O Dy O Dy O O O Dy Dy O O O Dy O Dy O O Dy Dy O O Dy O Dy O O O Dy Dy O O O Dy N Ta Ta N Ta N N Ta Ta N Ta N N Ta Ta N Ta N N Ta Ta N Ta N N Ta Ta N Ta N N Ta Ta N Ta N N Ta Ta N Ta N N Ta Ta N Ta N N Ta Ta N Ta N N Ta Ta N Ta N N Ta Ta N Ta N N Ta Ta N Ta N N Ta Ta N Ta N N Ta Ta N Ta N N Ta Ta N Ta N", "substrate_atoms": 100, "positions_from_the_learned_potential_A": [[0.85, 4.25, 7.11], [4.31, 0.21, 7.29], [3.82, 2.33, 7.17], [6.64, 5.92, 7.33], [1.54, 2.22, 7.47], [4.6, 6.52, 7.5], [2.44, 6.97, 7.37], [-0.66, 1.95, 7.68], [-1.24, 4.16, 7.65], [2.26, 0.02, 7.72], [1.72, 5.34, 8.82], [5.24, 7.82, 9.06], [5.24, 0.81, 9.12], [4.03, 5.22, 9.1], [4.4, 2.99, 9.21], [-1.71, 7.25, 9.13], [6.59, 3.38, 9.35], [2.08, 3.1, 9.39], [-0.47, 5.39, 9.35], [7.47, 1.25, 9.46], [-0.73, 8.53, 10.77], [4.37, 6.62, 10.89], [2.05, 6.43, 10.84], [-0.46, 2.31, 11.03], [-1.51, 4.32, 11.11], [1.52, 8.63, 11.12], [6.58, 6.33, 11.17], [4.05, 2.21, 11.34], [1.73, 2.02, 11.34], [6.84, 0.07, 11.43], [-1.33, 7.41, 12.73], [6.58, 3.23, 12.81], [4.05, 5.57, 12.82], [-0.47, 5.25, 12.9], [1.72, 5.67, 12.97], [7.82, 1.36, 12.97], [2.05, 3.46, 13.05], [0.85, 7.83, 13.13], [0.85, 0.8, 13.14], [4.38, 3.38, 13.22], [3.9, 8.62, 14.52], [7.43, 4.45, 14.6], [-2.32, 6.71, 14.61], [3.78, 1.84, 14.75], [4.58, 6.47, 14.84], [1.53, 2.16, 14.84], [-0.73, 2.48, 14.93], [2.32, 6.24, 15.07], [1.72, 8.49, 15.08], [5.25, 4.32, 15.16], [7.82, 0.94, 16.47], [2.2, 3.51, 16.55], [-0.85, 5.11, 16.56], [1.0, 0.86, 16.63], [-1.72, 7.27, 16.71], [4.38, 2.96, 16.71], [0.47, 7.7, 16.79], [5.11, 7.37, 16.87], [5.63, 1.09, 16.88], [1.33, 5.53, 16.95], [5.38, 4.23, 18.26], [1.33, 2.3, 18.34], [8.16, 2.11, 18.35], [2.58, 6.61, 18.49], [4.58, 0.0, 18.58], [-1.53, 4.32, 18.58], [3.53, 2.02, 18.67], [-2.05, 6.52, 18.81], [4.77, 6.33, 18.82], [0.73, 4.4, 18.9], [4.75, 3.09, 20.21], [0.48, 7.57, 20.33], [1.0, 1.25, 20.32], [5.61, 0.93, 20.41], [7.8, 1.34, 20.4], [1.71, 5.66, 20.44], [5.11, 7.78, 20.55], [6.96, 3.53, 20.59], [3.93, 5.15, 20.64], [-1.72, 7.69, 20.69], [0.73, 4.42, 22.23], [4.38, 0.11, 22.09], [3.63, 2.3, 22.02], [6.83, 6.24, 22.34], [1.43, 2.12, 22.34], [4.57, 6.5, 22.3], [2.31, 6.8, 22.3], [8.44, 1.8, 22.51], [7.63, 4.13, 22.58], [-0.83, 8.62, 22.72], [1.75, 5.45, 23.94], [5.52, 7.85, 24.66], [2.53, 8.49, 24.38], [3.77, 5.07, 23.66], [4.17, 3.08, 24.03], [-1.53, 7.28, 24.31], [6.18, 2.82, 23.49], [1.89, 2.93, 24.46], [-1.58, 5.07, 24.75], [7.34, 1.19, 24.29], [6.54, 6.68, 37.69], [6.35, 4.83, 37.06], [7.12, 1.64, 36.78], [8.82, 0.6, 36.86], [-0.03, 4.43, 36.36], [7.26, 3.42, 35.77], [5.69, 5.53, 35.26], [5.44, 3.51, 34.69], [-1.82, 6.22, 34.3], [-0.21, 5.05, 34.28], [-0.95, 3.11, 33.87], [6.38, 2.2, 33.3], [-0.27, 1.42, 32.78], [0.5, 5.14, 32.21], [6.43, 4.96, 31.79], [-1.12, 3.8, 31.79], [7.32, 1.84, 31.38], [6.51, 6.7, 30.8], [8.01, 0.16, 30.28], [-0.39, 3.9, 29.73], [5.56, 3.68, 29.33], [7.2, 2.53, 29.35], [-1.72, 6.36, 28.87], [5.63, 5.44, 28.34], [-0.99, 4.66, 27.8], [7.88, 2.58, 27.32], [5.7, 8.3, 26.68], [-1.92, 7.03, 26.79], [6.59, 4.95, 26.42], [-0.26, 1.58, 25.86], [1.46, 3.8, 37.69], [1.26, 1.95, 37.06], [-1.02, 7.39, 36.78], [0.68, 6.36, 36.86], [4.04, 1.56, 36.36], [2.18, 0.54, 35.77], [0.61, 2.65, 35.26], [0.35, 0.64, 34.69], [2.25, 3.34, 34.3], [3.86, 2.17, 34.28], [3.12, 0.23, 33.87], [-1.75, 7.95, 33.3], [0.75, 7.17, 32.78], [4.56, 2.27, 32.21], [1.34, 2.08, 31.79], [2.95, 0.93, 31.79], [-0.82, 7.61, 31.38], [1.43, 3.83, 30.82], [-0.15, 5.92, 30.29], [3.67, 1.02, 29.7], [0.47, 0.83, 29.29], [-0.97, 8.3, 29.28], [2.36, 3.5, 28.9], [0.58, 2.6, 28.33], [3.05, 1.82, 27.8], [-0.3, 8.38, 27.2], [0.65, 5.47, 26.95], [2.15, 4.23, 26.84], [1.54, 2.28, 26.31], [0.61, 7.02, 25.68], [5.53, 0.93, 37.69], [2.28, 7.7, 37.06], [3.05, 4.52, 36.78], [4.75, 3.48, 36.86], [5.05, 7.31, 36.36], [3.19, 6.3, 35.77], [1.63, 8.41, 35.26], [1.37, 6.39, 34.69], [6.32, 0.47, 34.3], [4.87, 7.93, 34.28], [4.14, 5.99, 33.87], [2.32, 5.08, 33.3], [4.82, 4.29, 32.78], [5.58, 8.02, 32.21], [2.36, 7.84, 31.79], [3.97, 6.68, 31.79], [3.25, 4.74, 31.38], [5.5, 0.94, 30.79], [3.92, 3.04, 30.3], [4.7, 6.77, 29.69], [1.46, 6.61, 29.27], [3.09, 5.45, 29.31], [6.47, 0.57, 28.84], [1.57, 8.37, 28.28], [4.09, 7.52, 27.66], [3.77, 5.45, 27.26], [4.78, 2.44, 26.98], [6.36, 1.24, 26.72], [2.39, 7.98, 26.28], [4.82, 4.14, 26.01]], "relaxed_positions_A": [[0.85, 4.25, 7.11], [4.31, 0.21, 7.29], [3.82, 2.33, 7.17], [6.64, 5.92, 7.33], [1.54, 2.22, 7.47], [4.6, 6.52, 7.5], [2.44, 6.97, 7.37], [-0.66, 1.95, 7.68], [-1.24, 4.16, 7.65], [2.26, 0.02, 7.72], [1.72, 5.34, 8.82], [5.24, 7.82, 9.06], [5.24, 0.81, 9.12], [4.03, 5.22, 9.1], [4.4, 2.99, 9.21], [-1.71, 7.25, 9.13], [6.59, 3.38, 9.35], [2.08, 3.1, 9.39], [-0.47, 5.39, 9.35], [7.47, 1.25, 9.46], [-0.73, 8.53, 10.77], [4.37, 6.62, 10.89], [2.05, 6.43, 10.84], [-0.46, 2.31, 11.03], [-1.51, 4.32, 11.11], [1.52, 8.63, 11.12], [6.58, 6.33, 11.17], [4.05, 2.21, 11.34], [1.73, 2.02, 11.34], [6.84, 0.07, 11.43], [-1.33, 7.41, 12.73], [6.58, 3.23, 12.81], [4.05, 5.57, 12.82], [-0.47, 5.25, 12.9], [1.72, 5.67, 12.97], [7.82, 1.36, 12.97], [2.05, 3.46, 13.05], [0.85, 7.83, 13.13], [0.85, 0.8, 13.14], [4.38, 3.38, 13.22], [3.9, 8.62, 14.52], [7.43, 4.45, 14.6], [-2.32, 6.71, 14.61], [3.78, 1.84, 14.75], [4.58, 6.47, 14.84], [1.53, 2.16, 14.84], [-0.73, 2.48, 14.93], [2.32, 6.24, 15.07], [1.72, 8.49, 15.08], [5.25, 4.32, 15.16], [7.82, 0.94, 16.47], [2.2, 3.51, 16.55], [-0.85, 5.11, 16.56], [1.0, 0.86, 16.63], [-1.72, 7.27, 16.71], [4.38, 2.96, 16.71], [0.47, 7.7, 16.79], [5.11, 7.37, 16.87], [5.63, 1.09, 16.88], [1.33, 5.53, 16.95], [5.38, 4.23, 18.26], [1.33, 2.3, 18.34], [8.16, 2.11, 18.35], [2.58, 6.61, 18.49], [4.58, 0.0, 18.58], [-1.53, 4.32, 18.58], [3.53, 2.02, 18.67], [-2.05, 6.52, 18.81], [4.77, 6.33, 18.82], [0.73, 4.4, 18.9], [4.77, 3.1, 20.24], [0.48, 7.52, 20.31], [0.97, 1.24, 20.26], [5.61, 0.91, 20.4], [7.79, 1.33, 20.39], [1.74, 5.65, 20.48], [5.1, 7.76, 20.54], [6.97, 3.54, 20.57], [3.92, 5.14, 20.58], [-1.73, 7.69, 20.68], [0.77, 4.41, 22.2], [4.33, 0.06, 22.07], [3.63, 2.24, 21.95], [6.87, 6.24, 22.26], [1.42, 2.14, 22.26], [4.6, 6.45, 22.36], [2.35, 6.79, 22.4], [8.42, 1.85, 22.44], [7.66, 4.17, 22.57], [-0.89, 8.65, 22.64], [1.9, 5.25, 23.97], [5.35, 7.82, 24.32], [2.12, 8.97, 24.27], [3.81, 4.76, 23.39], [4.2, 2.77, 24.01], [-1.67, 7.37, 24.24], [6.2, 2.91, 23.45], [1.82, 2.9, 24.4], [-1.79, 5.19, 24.72], [7.24, 1.14, 24.13], [6.27, 6.86, 37.61], [6.07, 5.01, 36.98], [6.84, 1.83, 36.69], [8.54, 0.79, 36.77], [-0.31, 4.62, 36.28], [6.99, 3.6, 35.68], [5.42, 5.72, 35.17], [5.16, 3.7, 34.6], [-2.1, 6.4, 34.22], [-0.48, 5.24, 34.2], [-1.22, 3.3, 33.79], [6.11, 2.38, 33.21], [-0.54, 1.6, 32.69], [0.22, 5.33, 32.12], [6.15, 5.14, 31.7], [-1.39, 3.99, 31.7], [7.05, 2.03, 31.29], [6.22, 6.89, 30.71], [7.71, 0.35, 30.2], [-0.68, 4.08, 29.64], [5.28, 3.89, 29.27], [6.91, 2.72, 29.27], [-2.0, 6.55, 28.79], [5.32, 5.64, 28.27], [-1.31, 4.84, 27.73], [7.59, 2.76, 27.21], [5.42, 8.38, 26.67], [-2.15, 7.17, 26.71], [6.27, 5.16, 26.33], [-0.57, 1.63, 25.84], [1.18, 3.99, 37.61], [0.99, 2.13, 36.98], [-1.29, 7.58, 36.69], [0.41, 6.54, 36.77], [3.76, 1.74, 36.28], [1.9, 0.73, 35.68], [0.33, 2.84, 35.17], [0.08, 0.82, 34.6], [1.97, 3.53, 34.22], [3.58, 2.36, 34.2], [2.84, 0.42, 33.79], [-2.03, 8.14, 33.21], [0.47, 7.36, 32.69], [4.29, 2.45, 32.12], [1.07, 2.27, 31.7], [2.68, 1.11, 31.7], [-1.1, 7.79, 31.29], [1.14, 4.02, 30.73], [-0.43, 6.11, 30.2], [3.39, 1.19, 29.63], [0.18, 0.99, 29.2], [-1.24, 8.48, 29.21], [2.07, 3.68, 28.8], [0.27, 2.76, 28.25], [2.72, 1.98, 27.74], [-0.59, 8.55, 27.12], [0.34, 5.6, 26.82], [1.89, 4.38, 26.74], [1.23, 2.41, 26.22], [0.36, 7.23, 25.67], [5.25, 1.11, 37.61], [2.0, 7.89, 36.98], [2.77, 4.7, 36.69], [4.47, 3.67, 36.77], [4.78, 7.5, 36.28], [2.92, 6.48, 35.68], [1.35, 8.59, 35.17], [1.1, 6.58, 34.6], [6.04, 0.65, 34.22], [4.6, 8.11, 34.2], [3.86, 6.17, 33.79], [2.04, 5.26, 33.21], [4.54, 4.48, 32.69], [5.31, 8.21, 32.12], [2.08, 8.02, 31.7], [3.7, 6.86, 31.7], [2.97, 4.92, 31.29], [5.21, 1.13, 30.71], [3.63, 3.23, 30.22], [4.39, 6.96, 29.61], [1.19, 6.77, 29.2], [2.81, 5.62, 29.23], [6.15, 0.76, 28.78], [1.27, 8.53, 28.2], [3.76, 7.73, 27.63], [3.48, 5.66, 27.14], [4.47, 2.67, 26.99], [6.04, 1.48, 26.7], [2.11, 8.21, 26.2], [4.5, 4.32, 25.92]], "largest_force_eV_per_A": 0.09}, "notes_on_the_results": {"warnings": ["The joined cell has rearranged, moving an atom of O in Dy₂O₃ by 1.4 Å, and another search could end elsewhere."]}, "run_times": ["structure search with the learned potential PET-MAD and D3 (190 atoms): 645 s on 16 vCPUs (AMD EPYC).", "r²SCAN+rVV10 potentials and edges of a bulk crystal in our DFT code (40 atoms): 9 s on 16 vCPUs (AMD EPYC).", "HSE06 band edges of a bulk crystal in our DFT code (40 atoms): 116 s on 60 vCPUs (AMD EPYC).", "r²SCAN+rVV10 relaxation of a slab in our DFT code, 6 runs (90 to 190 atoms): 66 to 1,711 s each on 16 vCPUs (AMD EPYC, Intel Xeon).", "r²SCAN+rVV10 single point of a slab in our DFT code, 5 runs (90 to 190 atoms): 78 to 758 s each on 16 vCPUs (AMD EPYC, Intel Xeon)."]}